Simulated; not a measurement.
{"formula": "AuZr4S8", "space_group": "F-43m", "property": "plasma frequency and Fermi velocity", "method": {"name": "r²SCAN", "program": "The DFT code and BoltzTraP2 26.3.1", "known_error": "In our tests on 28 metals, its plasma frequencies missed the measured ones by 13% in the median and were mostly too high, most of all in the magnets Fe and FeSn, at 1.7 and 2.6 times the measured."}, "notes": ["BoltzTraP2 interpolated the bands from 35 irreducible k-points. The sums over the Fermi surface are at 300 K, without spin–orbit coupling. The plasma frequency is Drude's, unscreened. All electrons are taken to have one mean free path λ, which isn't calculated. Correlations that make electrons heavier are left out."], "values": {"plasma_frequency_eV": 2.22, "rms_fermi_velocity_1e5_m_per_s": 3.78, "resistivity_times_mean_free_path_1e-16_ohm_m2": 38.7}, "structure": {"cell": {"a": 10.595}, "sites": [["Au", "4a", 0, 0, 0], ["Zr", "16e", 0.3778, 0.3778, 0.3778], ["S", "16e", 0.1331, 0.1331, 0.1331], ["S", "16e", 0.6198, 0.6198, 0.6198]], "relaxed_in": "r²SCAN", "starting_structure": "a guess, made by putting other elements into another crystal's structure, and relaxing or resizing it with learned potentials"}, "ground_state": {"method": "r²SCAN", "program": "dft", "energy_above_hull_meV_per_atom": 70, "magnetic_order": "none"}, "notes_on_the_results": {"notes": ["On their own k-mesh, these sums have 0.30 states per eV and atom at the Fermi level.", "The remaining notes are on the crystal's structure and ground state.", "The ground state's Fermi level lies about 0.6 eV above a gap of about 0.6 eV, with 1 electron between them for every 13 atoms."]}, "run_times": {"this_property": ["r²SCAN single point with band energies, 2 runs (13 atoms, 6×6×6 k-mesh): 22 s (bands at 20 k-points) and 28 s (bands at 35 k-points) on 4 vCPUs (AMD EPYC).", "r²SCAN single point with band energies (13 atoms, 6×6×6 k-mesh, bands at 320 k-points): 40 s on 16 vCPUs (AMD EPYC).", "BoltzTraP2, band interpolation and Boltzmann transport, 2 runs (13 atoms, 3 bands): 3 s (20 irreducible k-points) and 3 s (35 irreducible k-points) on 4 vCPUs (AMD EPYC).", "Together these used 14 vCPU-minutes."]}}